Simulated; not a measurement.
{"material": "P4/mmm TiAl(110) on I4mm Pb₂ZrTiO₆(110) [perovskite (100)]", "family": "metals on semiconductors and insulators", "design": {"substrate": "Pb2ZrTiO6", "film": "TiAl", "fit": 1}, "method": "One abrupt interface between two stoichiometric slabs in vacuum, at 0 K, with the film strained to the substrate. Indices are on the axes of each space group's standard setting. Each crystal was relaxed beforehand in r²SCAN+rVV10 in VASP. The learned potential PET-MAD ranked its faces and endings, and with D3 chose the arrangement, and but for magnetic metals and some other magnets set the film's thinning and inner displacements and each slab's far face, which DFT holds as they are. r²SCAN+rVV10 in our DFT code (PAW, 480 eV, dipole correction) relaxed up to 6 Å on each side of the interface, and the same atoms of each slab alone, for up to three pairs of endings. The values are those of the pair with the highest work of separation less the cost of its two cuts, which is the potential's less what the bare slabs gain in DFT. Band edges are those of the unstrained bulk crystals in HSE06, plus any spin–orbit shift, lined up by the atoms' potentials in each slab's middle, and followed to the interface along any field there. The spin–orbit shifts of Pb₂ZrTiO₆ are HSE06's own, on that build. They're how far the whole zone's edges move, against the mean potential, when the coupling is turned on.", "check_against_measurements": {"summary": "The barriers were compared with published measurements on 249 pairs, whatever face was measured and with a pair's two barriers related by its measured gap, and were 0.45 eV off for electrons and 0.53 for holes (root mean square), with the largest misses on wide gaps. Their differences between two substrates under one metal beat predicting none, though for electrons only narrowly without the gaps of over 5 eV, but those between two metals on one substrate didn't: they were 0.44 eV off against 0.38, though 70% of those measured at 0.2 eV or more had the right sign. The works were compared with those of 62 pairs, mostly from liquid drops on ceramics or glass and then raised by 28% (the median by which the solid metals' calculated surface energies exceed their liquids' measured surface tensions), and were 0.76 J/m² too high on average, most of all on nitrides, SiC and diamond, and their differences were worse than predicting none (1.04 against 0.54 J/m²). The dipole is unchecked. Where two metals' barriers were calculated to differ by 0.65 eV or more, the measured difference was typically a third of that, so a ranking of metals is the calculation's, and may not hold in real contacts. The 25 electron barriers that were calculated at 0.6 eV or less, with 1.5 eV or more for holes, were 0.5 eV too low on average. About a fifth of the library was added after this comparison: most of its magnets, ordered alloys and semimetals, every crystal of over 24 atoms, and those with Pr, Nd or a noble gas. Eleven electron barriers with those metals, seven of them Cr's, were then 0.77 eV off, or 0.43 without Cr on BN, which was 2.2 eV too low. Three more were stopped unfinished.", "properties": {"electron barrier": {"bar": "missed, with an error in a change of substrate of 0.63 eV, against a bar of 0.40 and 1.31 for predicting no change", "least_change_taken_as_resolved": "0.65 eV"}, "hole barrier": {"bar": "missed, with an error in a change of substrate of 0.80 eV, against a bar of 0.40 and 1.71 for predicting no change", "least_change_taken_as_resolved": "0.8 eV"}}, "failed": {"a barrier's change between two metals on one substrate": "an error of 0.44 eV, against a bar of 0.40 and 0.38 for predicting no change", "work of separation": "an error in a change of 1.04 J/m², against a bar of 0.45 and 0.54 for predicting no change"}}, "known_limit": "Against measurements of liquid metals on crystals with a gap, this method's works of separation did worse than predicting no change. They are those of ideal, clean faces, and can be many times the measured ones, above all on diamond, SiC and nitrides. Our DFT code often warns that a k-mesh, which is shifted off Γ, lacks the crystal's symmetry. For 107 bulk crystals with that warning, the HSE06 gaps were within 0.1 eV of VASP's. Its effect on the slabs is untested.", "warnings": ["Pb₂ZrTiO₆ is a small ordered cell, which stands for a crystal whose mixed atoms are usually disordered. Its gap and band edges may differ from a random one's by a few tenths of an eV.", "Nothing tests how far the two crystals would react in time, or whether this interface could be grown. Other faces, endings or oxygen contents can give very different values."], "caution": "Some of these results are doubtful; see the notes after them.", "substrate": {"formula": "Pb2ZrTiO6", "space_group": "I4mm", "lattice_lengths_A": [5.683, 5.683, 8.287], "face": "(110)", "cells_in_the_ending": 1, "outer_planes_before_relaxing": "ZrTiO₄, Pb₂O₂ at 2.0 Å", "on_the_relaxed_bare_face": "each element's outermost atom lies at a depth of 0.0 Å for O, 0.1 Å for Zr, 0.2 Å for Ti and 1.7 Å for Pb", "hse06_gap_eV": 3.11, "r2scan_rvv10_gap_without_spin_orbit_coupling_eV": 2.58, "spin_orbit_coupling_included": true, "bare_ionisation_energy_eV": 5.81, "bare_electron_affinity_eV": 2.7}, "film": {"formula": "TiAl", "space_group": "P4/mmm", "lattice_lengths_A": [2.806, 2.806, 4.061], "face": "(110)", "cells_in_the_ending": 1, "outer_planes_before_relaxing": "TiAl, TiAl at 2.0 Å", "on_the_relaxed_bare_face": "each element's outermost atom lies at a depth of 0.0 Å for Al and 0.0 Å for Ti", "note": "The lattice lengths are the unstrained crystal's, and the bare levels the strained film's.", "bare_work_function_eV": 4.15}, "fit": "2 cells of TiAl(110) on 1 of Pb₂ZrTiO₆(110), with [1-11] along [1-11], in 33.3 Å² and 74 atoms; the film is strained by +2.0% and +1.3% in the plane and −1.6% along its normal", "values": {"electron_barrier_eV": -0.09, "hole_barrier_eV": 3.2, "work_of_separation_J_per_m2": 2.08, "shortest_distance_across_A": 1.89, "interface_dipole_eV": 1.54}, "standard_errors": {"electron_barrier_eV": 0.2, "hole_barrier_eV": 0.2, "interface_dipole_eV": 0.2}, "definitions": {"electron_barrier_eV": "The substrate's conduction edge less the Fermi level.", "hole_barrier_eV": "The Fermi level less the substrate's valence edge.", "work_of_separation_J_per_m2": "The energy to part the interface into two relaxed slabs, with the film still strained.", "shortest_distance_across_A": "The shortest distance between an atom of the substrate and one of the film.", "interface_dipole_eV": "How far joining raises the film's levels against the substrate's, from where a common vacuum level puts them.", "standard_errors": "Rough allowances for tied endings, a field in a slab, charge in r²SCAN's bands or a semimetal's gap on the k-mesh. They aren't statistical, and leave out the method's own error."}, "search": ["the learned potential PET-MAD, with D3's dispersion, relaxed 32 placings of 2 pairs of endings, and has a work of separation of 2.28 J/m² for this one", "Pb₂ZrTiO₆ ends, before relaxing and in one cell of its face, in ZrTiO₄, Pb₂O₂ at 2.0 Å", "TiAl ends, before relaxing and in one cell of its face, in TiAl, TiAl at 2.0 Å", "Pb₂ZrTiO₆'s indices are on its ordered cell's axes, and its (110) is the (100) face of its parent perovskite", "TiAl's (110) is (100) on the fcc-like axes that are often used for it"], "other_endings": ["in the same DFT with Pb₂ZrTiO₆ ending in Pb₂O₂, ZrTiO₄ at 2.1 Å, which ranks 0.29 J/m² behind: electron barrier 0.32 eV, hole barrier 2.79 eV, dipole +1.35 eV and work of separation 1.78 J/m², with a bare ionisation energy of 5.60 eV for Pb₂ZrTiO₆ and Ti–O nearest across (its joined cell's furthest atom, of Ti, moved 0.47 Å)"], "bonding": "shortest distance across 1.89 Å (Al–O, the film's atom first); contacts within 1.17 times their covalent radii and 0.7 Å of both atoms' shortest: Al–O 6.0 per nm² at 1.89–1.92 Å, Ti–O 6.0 per nm² at 2.07 Å", "structure": {"cell_A": [[5.772, 0.0, 0.0], [-0.177, 5.769, 0.0], [0.0, 0.0, 43.2]], "symbols": "O Pb Pb O Zr Ti O O O O O Pb Pb O Zr Ti O O O O O Pb Pb O Zr Ti O O O O O Pb Pb O Zr Ti O O O O O Pb Pb O Zr Ti O O O O Ti Al Ti Al Ti Al Ti Al Ti Al Ti Al Ti Al Ti Al Ti Al Ti Al Ti Al Ti Al", "substrate_atoms": 50, "positions_from_the_learned_potential_A": [[4.8, 1.56, 6.72], [4.09, 3.87, 6.83], [1.29, 1.43, 6.75], [1.72, 3.7, 6.85], [4.5, 1.13, 8.72], [1.47, 4.09, 8.68], [3.43, 2.86, 8.78], [-0.03, 5.16, 8.62], [2.82, 5.53, 8.64], [0.63, 2.26, 8.82], [1.74, 3.92, 10.69], [1.43, 1.33, 10.83], [4.18, 4.1, 10.78], [4.72, 1.11, 10.81], [1.51, 4.14, 12.76], [4.49, 1.24, 12.76], [0.11, 5.5, 12.76], [3.18, 2.52, 12.76], [0.28, 2.45, 12.76], [3.16, 5.42, 12.76], [4.69, 1.05, 14.72], [4.25, 4.28, 14.77], [1.45, 1.39, 14.77], [1.72, 3.93, 14.83], [4.48, 1.25, 16.78], [1.52, 4.12, 16.78], [3.08, 2.61, 16.78], [0.2, 5.4, 16.78], [3.07, 5.33, 16.78], [0.36, 2.53, 16.78], [1.72, 3.93, 18.73], [1.45, 1.39, 18.79], [4.25, 4.28, 18.79], [4.69, 1.05, 18.85], [1.53, 4.12, 20.81], [4.48, 1.27, 20.78], [0.05, 5.42, 20.88], [3.2, 2.56, 20.82], [0.31, 2.4, 20.81], [3.11, 5.46, 20.84], [4.68, 1.08, 22.75], [4.38, 4.36, 22.7], [1.46, 1.4, 22.77], [1.64, 3.88, 22.88], [4.48, 1.25, 24.79], [1.53, 4.12, 24.85], [3.01, 2.67, 24.97], [0.11, 5.47, 24.9], [2.94, 5.46, 24.92], [0.24, 2.63, 24.94], [1.55, 4.08, 36.46], [1.64, 1.19, 36.48], [2.95, 5.52, 34.53], [3.04, 2.64, 34.57], [1.55, 4.08, 32.6], [4.44, 4.08, 32.6], [2.95, 5.52, 30.68], [3.04, 2.63, 30.68], [1.55, 4.09, 28.79], [4.44, 4.08, 28.77], [2.93, 5.49, 26.96], [3.03, 2.65, 26.89], [4.52, 1.19, 36.46], [4.44, 4.08, 36.48], [0.15, 2.64, 34.53], [0.07, 5.52, 34.57], [4.53, 1.19, 32.6], [1.64, 1.19, 32.6], [0.15, 2.63, 30.68], [0.06, 5.52, 30.69], [4.53, 1.18, 28.76], [1.64, 1.19, 28.77], [0.19, 2.66, 26.96], [0.07, 5.51, 26.84]], "relaxed_positions_A": [[4.8, 1.56, 6.72], [4.09, 3.87, 6.83], [1.29, 1.43, 6.75], [1.72, 3.7, 6.85], [4.5, 1.13, 8.72], [1.47, 4.09, 8.68], [3.43, 2.86, 8.78], [-0.03, 5.16, 8.62], [2.82, 5.53, 8.64], [0.63, 2.26, 8.82], [1.74, 3.92, 10.69], [1.43, 1.33, 10.83], [4.18, 4.1, 10.78], [4.72, 1.11, 10.81], [1.51, 4.14, 12.76], [4.49, 1.24, 12.76], [0.11, 5.5, 12.76], [3.18, 2.52, 12.76], [0.28, 2.45, 12.76], [3.16, 5.42, 12.76], [4.69, 1.05, 14.72], [4.25, 4.28, 14.77], [1.45, 1.39, 14.77], [1.72, 3.93, 14.83], [4.48, 1.25, 16.78], [1.52, 4.12, 16.78], [3.08, 2.61, 16.78], [0.2, 5.4, 16.78], [3.07, 5.33, 16.78], [0.36, 2.53, 16.78], [1.72, 3.93, 18.73], [1.45, 1.39, 18.79], [4.25, 4.28, 18.79], [4.69, 1.05, 18.85], [1.51, 4.13, 20.8], [4.49, 1.25, 20.8], [0.04, 5.43, 20.86], [3.23, 2.57, 20.82], [0.33, 2.4, 20.81], [3.11, 5.45, 20.83], [4.68, 1.08, 22.75], [4.24, 4.32, 22.74], [1.43, 1.43, 22.81], [1.73, 3.89, 22.87], [4.47, 1.25, 24.8], [1.51, 4.13, 24.84], [3.02, 2.66, 25.03], [0.12, 5.47, 24.97], [2.97, 5.43, 24.88], [0.27, 2.62, 24.88], [1.55, 4.08, 36.47], [1.64, 1.2, 36.48], [2.95, 5.52, 34.53], [3.04, 2.64, 34.58], [1.56, 4.08, 32.61], [4.44, 4.08, 32.61], [2.96, 5.52, 30.67], [3.05, 2.63, 30.68], [1.55, 4.09, 28.78], [4.44, 4.08, 28.75], [2.93, 5.48, 26.95], [3.03, 2.65, 26.92], [4.52, 1.19, 36.47], [4.44, 4.08, 36.48], [0.16, 2.64, 34.53], [0.07, 5.52, 34.58], [4.53, 1.19, 32.61], [1.64, 1.2, 32.61], [0.15, 2.63, 30.67], [0.06, 5.52, 30.69], [4.54, 1.19, 28.74], [1.64, 1.19, 28.75], [0.19, 2.66, 26.95], [0.07, 5.52, 26.88]], "largest_force_eV_per_A": 0.024}, "notes_on_the_results": {"warnings": ["The Fermi level has reached r²SCAN's own conduction band, whose carriers hold it back, so the barriers are less sure. The edges are read just behind the relaxed atoms.", "A negative barrier's size isn't reliable, since the edges were corrected after the charge had settled, and the k-mesh misses the band's extremum. It means that there is little or no barrier, and that the other is about the gap.", "The comparison with measurements had no search of the whole zone, and took every spin–orbit shift from r²SCAN, so it doesn't test how the edges of Pb₂ZrTiO₆ are found here."]}, "run_times": ["structure search with the learned potential PET-MAD and D3 (74 atoms): 167 s on 16 vCPUs (Intel Xeon).", "r²SCAN+rVV10 potentials and edges of a bulk crystal in our DFT code (10 atoms): 7 s on 16 vCPUs (AMD EPYC).", "HSE06 band edges of a bulk crystal in our DFT code (10 atoms): 39 s on 16 vCPUs (Intel Xeon).", "r²SCAN+rVV10 relaxation of a slab in our DFT code, 5 runs (24 to 74 atoms): 31 to 356 s each on 16 vCPUs (AMD EPYC, Intel Xeon).", "r²SCAN+rVV10 single point of a slab in our DFT code, 5 runs (24 to 74 atoms): 24 to 117 s each on 16 vCPUs (Intel Xeon).", "HSE06 band edges of Pb₂ZrTiO₆, at listed points and over the zone, in our DFT code (10 atoms): 21 s on 16 vCPUs (AMD EPYC).", "HSE06 band edges of Pb₂ZrTiO₆ over the zone, without and with spin–orbit coupling, each started from r²SCAN, in our DFT code (10 atoms): 351 s on 16 vCPUs (Intel Xeon)."]}